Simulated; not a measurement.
{"formula": "SiAsSe3", "space_group": "R-3", "property": "pair of antisites", "of": {"defect": "As and Si on each other's sites", "charge": 0}, "method": {"name": "r²SCAN+rVV10 supercell, relaxed in a fixed cell", "program": "dft", "known_error": "It wasn't checked against measurement; in our tests larger cells changed it by up to 0.52 eV, and may change it by more where the two atoms aren't neighbours or leave their sites."}, "notes": ["Two nearby atoms of unlike elements, from among As and Si, were exchanged in a supercell of 70 atoms that repeats every 12.2 Å, and all atoms were relaxed in the fixed cell.", "Only the neutral defect was calculated, though in a crystal with a gap a charged one may cost less.", "The remaining notes are on the crystal's structure and ground state.", "The gap in r²SCAN+rVV10 is typically 20 to 30% too narrow, by our tests."], "caution": "The crystal's structure or ground state is in some doubt; see the notes after the results.", "values": {"energy_to_exchange_two_nearby_atoms_eV": 1.85}, "structure": {"cell": {"a": 6.425, "c": 21.658}, "sites": [["As", "6c", 0, 0, 0.1943], ["Si", "6c", 0, 0, 0.447], ["Se", "18f", -0.0115, 0.3287, 0.5893]], "relaxed_in": "r²SCAN+rVV10", "starting_structure": "a guess, made by putting other elements into a known structure and scaling its cell"}, "ground_state": {"method": "r²SCAN+rVV10", "program": "dft", "energy_above_hull_meV_per_atom": 66, "magnetic_order": "none"}, "notes_on_the_results": {"notes": ["The cheapest pair is As–Si (3.75 Å), whose exchange takes 1.85 eV.", "The mean distance to the atoms that were nearest to each site goes from 2.47 to 2.48 Å with Si on As's site (3 Se) and from 2.29 to 2.37 Å with As on Si's site (1 Si and 3 Se).", "The crystal's gap in r²SCAN+rVV10 is 1.37 eV, and the swap leaves no level deep in it, and no free electrons or holes. Its empty levels lie down to about 0.2 eV under the conduction band, and its filled levels lie up to about 0.2 eV above the valence band.", "A learned potential (PET-OMat) gave DFT its first guesses, and found no other low minimum by pushing the atoms around this pair, leaving aside any in which it goes back. Also relaxed: As–Si (4.10 Å), 0.01 eV higher.", "The remaining notes are on the crystal's structure and ground state.", "The crystal's relaxation moved far from the starting structure."]}, "run_times": {"this_property": ["The learned potential PET-OMat, relaxations of a supercell with an antisite pair (70 atoms, 2 defect positions): 49 s on 16 vCPUs (AMD EPYC).", "r²SCAN+rVV10 relaxation in a fixed cell, 3 runs (70 atoms, 4 k-points): from 45 s (5 steps) to 61 s (8 steps) on 16 vCPUs (AMD EPYC), summing to 2.7 min.", "r²SCAN+rVV10 single point, 6 runs (70 atoms): from 29 s (4 k-points, spin-polarised) to 95 s (3×3×3 k-mesh) on 16 vCPUs (AMD EPYC), summing to 6.1 min.", "r²SCAN+rVV10 single point, 2 runs (10 atoms): 7 s (28 k-points) and 14 s (189 k-points) on 4 vCPUs (AMD EPYC).", "Together these used 2.6 vCPU-hours.", "Its runs, timed or not, include those on the perfect crystal."]}}